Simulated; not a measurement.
{"reaction": "Al(NH2)Cl2 + NH3 → Al(NH2)2Cl + HCl", "what": "Protolysis in the gas: the NH2 of NH3 takes the place of Cl on Al, and that leaves with its H.", "about": "One reaction of two uncharged molecules in the gas. The first is a precursor for atomic layer or chemical vapour deposition, a fragment of one or the product of its earlier exchanges, and the other a co-reactant, etchant, by-product or radical that it may meet. Such reactions run where doses overlap, and are only analogues of those on a surface. The reaction was listed by rule, so the same pair may react faster in another way, and its molecules may never have been made. Each is taken as a monomer, though some, such as BH3 and many of Al's, dimerise. Formulas show which atoms are joined, and no multiple bonds.", "method": {"program": "PySCF 2.15.1, in Gaussian basis sets with density fitting. Elements beyond Kr have scalar-relativistic core potentials, and lighter ones no relativity.", "search": "The learned potential OrbMol-v2 searched each molecule's shapes, conformers and spins. It sought the path from random guesses with the bonds half made, and by drawing the free molecules together, and followed each saddle down on both sides. Isomers of one complex are taken to interconvert freely.", "structures": "The lowest few forms of each molecule and the lowest path's saddles were relaxed in ωB97X-D3(BJ), in def2-TZVP with def2-SVP on C and H. So were that path's intermediates, and the reactants' complex and the deepest one where the potential binds them by over 34 kJ/mol, in one whole spin. That functional also gave the harmonic vibrations (by finite differences), the dipoles, the Mayer bond orders and the Hirshfeld charges, whose free atoms are spherical, spin-restricted Hartree–Fock ones.", "energies": "Single points on those structures in def2-TZVPD, with no counterpoise correction. ωB97M-V is the main method, and each molecule has the spin that is lowest in it. Open shells are unrestricted, and so is a singlet saddle, pair's complex or molecule with a partly filled d shell, where ωB97X-D3(BJ) finds that lower. Those states were tested for stability only in that functional, from which the others start. The d⁰ molecules of Cr, Ru and Os were tested too, unless a doubt says otherwise, but are taken as open shells only where all four functionals prefer that by 8 kJ/mol or more, since exact exchange favours it. Other singlet molecules are restricted and untested. r²SCAN has no exact exchange, and usually puts barriers too low. Spin–orbit coupling is left out, but for the levels of free O, OH and halogen atoms, which are from separate first-order PBE0 runs in our DFT code.", "CCSD(T)": "On restricted Hartree–Fock orbitals with a frozen core, in def2-TZVPP, plus MP2's change on going to def2-QZVPP. It isn't extrapolated to a complete basis. Transition metals' outer s and p shells, and the d shells of Ga to Br and In to I, are correlated in these valence bases with no counterpoise correction, which overbinds their saddles and complexes (by up to 26 kJ/mol, or 39%, in a few tests in MP2).", "thermal_terms": "Ideal gases at 1 bar, of rigid rotors with unscaled harmonic vibrations, each in one conformer. The entropy of modes under about 100 cm⁻¹ is damped by Grimme's formula. All the methods share these terms.", "rates": "Transition-state theory from the free reactants over each saddle, with Eckart's tunnelling. That is in series with their meeting, as hard spheres 5 Å across, and with the products' parting, by detailed balance with such a meeting (or for a single product, with its falling apart at kT/h). They're forward rates, in the limit of high pressure, with any complex in a steady state. An error of 10 kJ/mol changes one eightfold at 300 °C. The shared entropies' error can be tenfold too, and isn't in the spread."}, "known_errors": ["Against measurements on small molecules, ωB97M-V missed three of our five marks. Its reaction enthalpies are off by 7 kJ/mol on average (8%) in 27 cases with no transition metal, which passed, and by 20 (24%) in 14 with one, which missed. Its 16 rates of abstraction are off threefold on average, which passed. Its 12 other rates are off twentyfold, and their changes between like cases by 106%, which missed. The worst are its only two of transition metals: Ti(NMe2)4 with NH3 is ten million times too slow, for no known reason, and Fe(CO)4 with H2, which changes spin, 20,000 times too fast. Its 20 activation energies are off by 7 kJ/mol (42%), which missed. In that order CCSD(T), which lacks that Ti case, is off by 6%, 16%, elevenfold, eightfold and 21%. Four more cases have no calculated rate. Nearly all the rates are of silanes and germanes, and none is of Mo, W, Ru, Rh or Ir, nor of an exchange between centres, a silylation, an addition to an oxo or a transfer of O.", "In 47 random cases with a rate, most of them small, a separate search from other random starts gave one over ten times higher in 1 (2%), by 300,000 times, and over ten times lower in 2.", "DFT refines only the potential's lowest saddle for a stage, unless that fails. "], "molecules": {"Al(NH2)Cl2": {"spin": "singlet", "reacting_bonds": ["Al–Cl 2.08 Å, order 1.21"], "charges_e": ["Al +0.56"], "dipole_D": 2.36, "symmetry_number": 2}, "NH3": {"spin": "singlet", "reacting_bonds": ["H–N 1.01 Å, order 1.00"], "dipole_D": 1.7, "symmetry_number": 3}, "Al(NH2)2Cl": {"spin": "singlet", "reacting_bonds": ["Al–N 1.76 Å, order 1.23"], "charges_e": ["Al +0.58"], "dipole_D": 2.52, "symmetry_number": 2}, "HCl": {"spin": "singlet", "reacting_bonds": ["H–Cl 1.28 Å, order 0.99"], "dipole_D": 1.26, "symmetry_number": 1}}, "reaction_enthalpy_at_298_K_kJ_mol": {"ωB97M-V": 64.2, "PW6B95-D3(BJ)": 67.1, "PBE0-D3(BJ)": 67.6, "r²SCAN-D4": 67.2, "CCSD(T)": 64.4, "range": "3.4 kJ/mol, 5% of their mean size", "signs": "agree"}, "of_which_zero_point_kJ_mol": -9.7, "reaction_entropy_at_298_K_J_mol_K": -2.1, "ωB97M-V_reaction_free_energy_at_1_bar_kJ_mol": {"100 °C": 64.9, "200 °C": 64.7, "300 °C": 64.2, "400 °C": 63.6}, "paths": [{"whole_spin": "singlet", "tries": 72, "path": "The lowest found. A lower one may exist.", "stages": [{"no_barrier": "On the potential the free products can fall together into the reactants' complex with no barrier. ωB97X-D3(BJ) single points at 18 places on that approach, from +0 to -226 kJ/mol over those molecules in their lowest spins, show none over 4 kJ/mol, though one between two of them wouldn't show, and that functional and basis tend to bind more than ωB97M-V does."}], "lowest_complexes_found": [{"what": "the reactants' complex", "enthalpy_over_the_free_reactants_at_298_K_kJ_mol": {"ωB97M-V": -128.2, "PW6B95-D3(BJ)": -125.9, "PBE0-D3(BJ)": -131.0, "r²SCAN-D4": -130.4, "range": "5.1 kJ/mol, 4% of their mean size", "signs": "agree"}, "entropy_at_298_K_J_mol_K": -133.7, "parting": ["Al–Cl 2.13 Å, order 1.11", "H–N 1.02 Å, order 0.96"], "forming": ["Al–N 2.01 Å, order 0.58", "H–Cl 3.22 Å, order 0.00"], "charge_on_the_first_reactants_atoms_e": -0.33}]}], "rates": {"no_saddle": "The methods enter only by the reaction's free energy, so their agreement says nothing of the rate's error.", "°C": [100, 200, 300, 400], "log10_rate_constant_cm3_per_molecule_and_s": {"ωB97M-V": [-18.4, -16.5, -15.1, -14.2], "PW6B95-D3(BJ)": [-18.9, -16.8, -15.4, -14.4], "PBE0-D3(BJ)": [-18.9, -16.8, -15.4, -14.4], "r²SCAN-D4": [-18.9, -16.8, -15.4, -14.4], "CCSD(T)": [-18.5, -16.5, -15.2, -14.2], "range": [0.5, 0.3, 0.3, 0.2]}, "ωB97M-V_log10_chance_per_collision": [-9.2, -7.3, -6.0, -5.1], "ωB97M-V_limited_at_300_°C_by": "the products' parting, so this is only a ceiling, and the need to line up can make the real rate far lower"}, "doubts": ["Some of these results are doubtful; see the notes after them."], "notes_on_the_results": {"doubts": ["At 100 °C and 1 bar a complex's free energy in ωB97M-V is 78 kJ/mol under both the free reactants' and the products'. So once collisions have cooled it the pair can be held there, and the products may come far more slowly than this rate, which counts only free reactants."]}, "run_times": ["search over shapes, conformers and spins, with the learned potential OrbMol-v2, 4 runs (2 to 8 atoms): 10 to 38 s each on 4 vCPUs (AMD EPYC).", "ωB97X-D3(BJ) relaxations and vibrations, and single points in four functionals, in PySCF, 2 runs (6 to 8 atoms): 66 to 91 s each on 8 vCPUs (AMD EPYC).", "ωB97X-D3(BJ) relaxations and vibrations, and single points in four functionals, in PySCF, 2 runs (2 to 4 atoms): 8 to 16 s each on 4 vCPUs (AMD EPYC).", "search for a reaction's path, with the learned potential OrbMol-v2 (10 atoms): 203 s on 16 vCPUs (AMD EPYC).", "ωB97X-D3(BJ) single points along a path, in PySCF (10 atoms): 98 s on 8 vCPUs (AMD EPYC).", "ωB97X-D3(BJ) relaxation of a complex, its vibrations, and single points in four functionals, in PySCF (10 atoms): 185 s on 8 vCPUs (AMD EPYC).", "CCSD(T) in a triple-zeta basis, and MP2 in that and a quadruple-zeta one, in PySCF, 3 runs (2 to 6 atoms): 4 to 185 s each on 4 vCPUs (AMD EPYC).", "CCSD(T) in a triple-zeta basis, and MP2 in that and a quadruple-zeta one, in PySCF (8 atoms): 64 s on 8 vCPUs (AMD EPYC)."]}